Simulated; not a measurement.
{"film": "amorphous Ga–Zn oxide (Ga:Zn = 1:2)", "defect": "an added O₂ molecule", "series": "O₂ molecules in amorphous Ga–Zn oxide (Ga:Zn = 1:2), from site to site", "method": "Plane-wave PAW DFT in our DFT code, at the one k-point (¼, ¼, ¼) and at the film's own fixed lattice. r²SCAN found the structures, with the middle of a smooth cutoff at 330 eV in the searches and then at 540 eV. HSE06, DD-PBE0 and HISS are single points at those structures, at 510 eV. DD-PBE0 has 1/ε∞ = 0.302 of exact exchange, by the film's calculated ε∞, and HISS is a double range-separated hybrid. An even number of electrons was relaxed without spin, and then tested for a lower magnetic state in r²SCAN, but not in the hybrids. \"HSE06, relaxed\" is no single point, but has each structure converged again in HSE06. At each charge DFT relaxed starting structures about the site. Where a first round of those gave a form of the wanted sort, with an even number of electrons, a learned potential proposed more. The lowest form of that sort was taken, which needn't be the lowest in the cell. Where hops were searched, it then settled, step by step, into any lower minimum that it reaches with its charge kept, either over less than 0.2 eV or, if that minimum is no hop away, by a way no higher than its lowest hop. The film wasn't annealed about it. The two added O stay bonded: as a molecule at 0, a superoxide at −1 and a peroxide at −2. Unlike other even forms, the molecule was relaxed with spin, as a triplet, and has to keep at least 1.4 of its spin of 2 on its own atoms. Two separate added O may lie lower, and so may the charge −4, as two oxide ions. The first starts lay within about 3.5 Å of the chosen O, and were followed wherever they relaxed to. No dispersion correction was added, which would lower a molecule's energy in the film. Its turning and rattling are treated as harmonic vibrations, which is crude in a wide void. A hop moves the defect by over 1.5 Å, or changes which anions are bonded to each other. It keeps its charge all the way, and in r²SCAN has a barrier back of at least 0.15 eV. Ways on which the charge leaves for a band weren't aimed at, and don't count. A hop may only cross the void that it's in, and leaving that can take several times as much, so the lowest doesn't show how mobile it is. It starts beside its cell's widest void, so the barriers to leaving that are probably higher than those between narrower places. Only the triplet's moves to other voids were aimed at, and at most sites only to those in which the molecule has at least 1.6 of its spin. That shuts out narrow voids, and any where it shares its spin with the film's O. A way counts if it keeps 1.4 at every minimum, though it may have less at a saddle. Splitting, or bonding to the film's O as a singlet, may be easier. A hop's barrier is r²SCAN's highest saddle over the start, with no zero-point energy or correction for images. Where it has several, those within 0.1 eV of that one were tested too, and some lower ones, as where its prefactor is large. Its rate adds the waiting time over any of them that lengthens the wait by a quarter or more in some method. An untested one may still be the slowest. A rate is along that one way, and counts no time in any minimum but the start. A hop's end may fall further. A single hop may be undone, so these aren't the activation energies of diffusion. Climbing-image nudged elastic bands (NEBs) ran towards the likeliest neighbouring minima. A saddle was sought at each hump, and any that converged was relaxed down both sides, until saddles, or NEBs with no hump, joined the two ends, or a few rounds had run. The lowest hops found are given, with each sort of end in turn. Rates are from harmonic transition-state theory with quantum modes and no thermal expansion, times Skodje and Truhlar's tunnelling factor for a parabolic barrier. A prefactor is one saddle's rate divided by exp(−barrier/kT), so it includes the zero-point energy, which the barrier leaves out. Every method's rate has r²SCAN's prefactor, in which any other mode within 15 cm⁻¹ of zero counts as 15. The modes are the whole cell's, at the lower cutoff. Structures and charges are r²SCAN's. A way that was still unjoined after a few rounds of NEBs was dropped, unless those put it under every joined hop, in which case more were run. In, Ga and Zn count as bonded to O, F or N within 2.65, 2.35 and 2.5 Å, and to Cl within 0.35 more. Two anions are bonded within 2.1 Å, or 2.3 with Cl. A metal's count of O leaves out an added O₂. Its bond to O is broken or made if it passes that length by 0.15 Å on both sides.", "film's_making": "The film is modelled by 7 cubic, periodic and stoichiometric cells of 156 atoms, with no surface and no hydrogen of their own. A learned potential cooled each from a melt, at 30 K/ps from 1,900 to 700 K, at no pressure. Most compositions were cooled more slowly, but those like this one then tend to crystallise. 1 more of this film's cells was dropped for beginning to crystallise. r²SCAN relaxed the cells to zero pressure, though a cube keeps a shear stress of about 1 GPa, and aged them: it put a vacancy (neutral, and +2) or a proton at each O, or a hydride beside each metal atom, relaxed, undid that and relaxed again, and kept any form that was over 0.04 eV lower with no O–O or metal–metal bond. A wider search can still find lower ones. A sputtered or ALD film isn't made so, and its structure may differ.", "known_errors": "At 14 sites of seven such defects in two compositions, r²SCAN's search was repeated with about twice the starts and paths. Two, of F and Cl in an O's place, found lower starts and hadn't ended. Of the others' 14 lowest barriers, eight stayed within 0.05 eV, and six fell, by 3 to 23%, so a lower hop is often missed. Converged again in cells four times as large, in r²SCAN at the lower cutoff, 13 barriers moved by 0.06 eV (root mean square; 4% of their mean), and one of them by about 20%. Another, which moves 26 atoms, didn't converge there. At the same structures, 94 r²SCAN barriers, none of them O₂'s, differed in VASP by 0.05 eV (root mean square; 4% of their mean), and the oxide ion's by 9%. Against the RPA at the same structures, 131 barriers of F, Cl, N₂ and the oxide ion differed by 8% in r²SCAN, 4% in HSE06, 5% in DD-PBE0 and 14% in HISS (root mean squares, over their mean of 1.3 eV). These defects' prefactors weren't tested, and nor was the harmonic approximation.", "lab_check": "We know of no measured barrier or rate that is surely this defect's, so these values are unchecked.", "cell": {"atoms": "Ga24 Zn48 O84", "side_Å": 12.56, "film's_density_g/cm³": 5.14}, "site": "cell 4, site 80, an O that was chosen beside its cell's widest void", "charges": [{"charge": "0", "start": {"it_is": "a triplet O₂ molecule", "bonds": ["O–O at 1.207 Å"], "its_anions": [{"atom": "O", "its_metals_(and_how_many_O_each_has)": "none", "Bader_charge_e": 0.0, "spin": 0.98}, {"atom": "O", "its_metals_(and_how_many_O_each_has)": "none", "Bader_charge_e": -0.06, "spin": 0.93}]}, "other_charges'_lowest_forms,_with_electrons_at_the_conduction_edge": {"−1": {"away_Å": 1.1, "over_this_start,_with_that_move_but_no_barrier_eV": {"r²SCAN": -0.34, "HSE06": -0.62, "DD-PBE0": -1.13, "HISS": -1.06, "HSE06, relaxed": -0.63}}, "−2": {"away_Å": 2.1, "over_this_start,_with_that_move_but_no_barrier_eV": {"r²SCAN": -0.84, "HSE06": -1.35, "DD-PBE0": -2.39, "HISS": -2.34, "HSE06, relaxed": -1.38}}}, "search": "12 relaxations at neighbouring places, 11 NEBs and 1 saddles, some of which may be the same", "hops": "None with a converged saddle, and its charge and spin kept all the way, was found within about 3.5 eV, which doesn't show that there is none.", "notes": ["In r²SCAN, HSE06, DD-PBE0, HISS and relaxed HSE06, another charge's lowest form lies under this one, so it may sooner change its charge in a film that has free electrons. Doing so in place may take more."]}], "note_on_the_runs": "A run of rough relaxations has up to four, with the time of all and the steps of the longest.", "run_times": ["rough r²SCAN relaxations of a search, in our DFT code, 3 runs (158 atoms): 1,031 to 1,910 s each on 8 vCPUs (AMD EPYC, Intel Xeon).", "rough r²SCAN bands, with their saddles and descents, in our DFT code, 11 runs (158 atoms): 430 to 4,109 s each on 8 vCPUs (AMD EPYC, Intel Xeon)."]}